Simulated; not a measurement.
{"material": "Pm-3m TmAu(110) on Pca2₁ HfO₂(110)", "family": "metals on semiconductors and insulators", "design": {"substrate": "HfO2 Pca2_1", "film": "TmAu", "fit": 1}, "method": "One abrupt interface between two stoichiometric slabs in vacuum, at 0 K, with the film strained to the substrate. Indices are on the axes of each space group's standard setting. Each crystal was relaxed beforehand in r²SCAN+rVV10 in VASP. The learned potential PET-MAD ranked its faces and endings, and with D3 chose the arrangement, and but for magnetic metals and some other magnets set the film's thinning and inner displacements and each slab's far face, which DFT holds as they are. r²SCAN+rVV10 in our DFT code (PAW, 480 eV, dipole correction) relaxed up to 6 Å on each side of the interface, and the same atoms of each slab alone, for up to three pairs of endings. The values are those of the pair with the highest work of separation less the cost of its two cuts, which is the potential's less what the bare slabs gain in DFT. Band edges are those of the unstrained bulk crystals in HSE06, plus any spin–orbit shift from r²SCAN in VASP, lined up by the atoms' potentials in each slab's middle, and followed to the interface along any field there.", "check_against_measurements": {"summary": "The barriers were compared with published measurements on 249 pairs, whatever face was measured and with a pair's two barriers related by its measured gap, and were 0.45 eV off for electrons and 0.53 for holes (root mean square), with the largest misses on wide gaps. Their differences between two substrates under one metal beat predicting none, though for electrons only narrowly without the gaps of over 5 eV, but those between two metals on one substrate didn't: they were 0.44 eV off against 0.38, though 70% of those measured at 0.2 eV or more had the right sign. The works were compared with those of 62 pairs, mostly from liquid drops on ceramics or glass and then raised by 28% (the median by which the solid metals' calculated surface energies exceed their liquids' measured surface tensions), and were 0.76 J/m² too high on average, most of all on nitrides, SiC and diamond, and their differences were worse than predicting none (1.04 against 0.54 J/m²). The dipole is unchecked. Where two metals' barriers were calculated to differ by 0.65 eV or more, the measured difference was typically a third of that, so a ranking of metals is the calculation's, and may not hold in real contacts. The 25 electron barriers that were calculated at 0.6 eV or less, with 1.5 eV or more for holes, were 0.5 eV too low on average. About a fifth of the library was added after this comparison: most of its magnets, ordered alloys and semimetals, every crystal of over 24 atoms, and those with Pr, Nd or a noble gas. Eleven electron barriers with those metals, seven of them Cr's, were then 0.77 eV off, or 0.43 without Cr on BN, which was 2.2 eV too low. Three more were stopped unfinished.", "properties": {"electron barrier": {"bar": "missed, with an error in a change of substrate of 0.63 eV, against a bar of 0.40 and 1.31 for predicting no change", "least_change_taken_as_resolved": "0.65 eV"}, "hole barrier": {"bar": "missed, with an error in a change of substrate of 0.80 eV, against a bar of 0.40 and 1.71 for predicting no change", "least_change_taken_as_resolved": "0.8 eV"}}, "failed": {"a barrier's change between two metals on one substrate": "an error of 0.44 eV, against a bar of 0.40 and 0.38 for predicting no change", "work of separation": "an error in a change of 1.04 J/m², against a bar of 0.45 and 0.54 for predicting no change"}}, "known_limit": "Against measurements of liquid metals on crystals with a gap, this method's works of separation did worse than predicting no change. They are those of ideal, clean faces, and can be many times the measured ones, above all on diamond, SiC and nitrides. Where our DFT code holds a lanthanide's 4f shell in the core, it uses pslibrary's PAW files with an added f projector. That projector was set by agreement with VASP, so a repeat in VASP isn't wholly independent.", "warnings": ["The 4f electrons of Tm are held in the core, as for a trivalent atom, by pslibrary's PAW files with an added f projector that was set by agreement with VASP.", "Nothing tests how far the two crystals would react in time, or whether this interface could be grown. Other faces, endings or oxygen contents can give very different values."], "substrate": {"formula": "HfO2", "space_group": "Pca2_1", "lattice_lengths_A": [5.223, 5.015, 5.037], "face": "(110)", "cells_in_the_ending": 1, "outer_planes_before_relaxing": "HfO₃, Hf at 0.4 Å, O at 0.9 Å, O at 1.3 Å", "on_the_relaxed_bare_face": "each element's outermost atom lies at a depth of 0.0 Å for O and 0.4 Å for Hf", "hse06_gap_eV": 6.04, "r2scan_rvv10_gap_without_spin_orbit_coupling_eV": 4.95, "spin_orbit_coupling_included": true, "bare_ionisation_energy_eV": 7.11, "bare_electron_affinity_eV": 1.07}, "film": {"formula": "TmAu", "space_group": "Pm-3m", "lattice_lengths_A": [3.51, 3.51, 3.51], "face": "(110)", "cells_in_the_ending": 1, "outer_planes_before_relaxing": "TmAu, TmAu at 2.5 Å", "on_the_relaxed_bare_face": "each element's outermost atom lies at a depth of 0.0 Å for Tm and 0.2 Å for Au", "note": "The lattice lengths are the unstrained crystal's, and the bare levels the strained film's.", "bare_work_function_eV": 3.49}, "fit": "2 cells of TmAu(110) on 1 of HfO₂(110), with [1-10] along [001], in 36.5 Å² and 80 atoms; the film is strained by +3.1% and +1.5% in the plane and −2.3% along its normal", "values": {"electron_barrier_eV": 1.63, "hole_barrier_eV": 4.41, "work_of_separation_J_per_m2": 2.9, "shortest_distance_across_A": 2.12, "interface_dipole_eV": 0.79}, "standard_errors": {}, "definitions": {"electron_barrier_eV": "The substrate's conduction edge less the Fermi level.", "hole_barrier_eV": "The Fermi level less the substrate's valence edge.", "work_of_separation_J_per_m2": "The energy to part the interface into two relaxed slabs, with the film still strained.", "shortest_distance_across_A": "The shortest distance between an atom of the substrate and one of the film.", "interface_dipole_eV": "How far joining raises the film's levels against the substrate's, from where a common vacuum level puts them."}, "search": ["the learned potential PET-MAD, with D3's dispersion, relaxed 32 placings of 2 pairs of endings, and has a work of separation of 2.88 J/m² for this one", "HfO₂ ends, before relaxing and in one cell of its face, in HfO₃, Hf at 0.4 Å, O at 0.9 Å, O at 1.3 Å", "TmAu ends, before relaxing and in one cell of its face, in TmAu, TmAu at 2.5 Å", "the potential has no spin, and was given Y in place of Tm"], "other_endings": ["in the same DFT with HfO₂ ending in O, Hf₂O at 0.6 Å, O₂ at 0.9 Å, HfO₃ at 2.4 Å, which ranks 0.35 J/m² behind: electron barrier 1.31 eV, hole barrier 4.73 eV, dipole +1.04 eV and work of separation 2.68 J/m², with a bare ionisation energy of 7.18 eV for HfO₂ and Tm–O nearest across (its joined cell's furthest atom, of Au, moved 0.49 Å)"], "bonding": "shortest distance across 2.12 Å (Tm–O, the film's atom first); contacts within 1.17 times their covalent radii and 0.7 Å of both atoms' shortest: Tm–O 8.2 per nm² at 2.12–2.28 Å, Au–Hf 5.5 per nm² at 2.72–2.80 Å", "structure": {"cell_A": [[5.037, 0.0, 0.0], [0.0, 7.24, 0.0], [0.0, 0.0, 43.2]], "symbols": "O O O Hf Hf O O Hf Hf O O O O O O Hf Hf O O Hf Hf O O O O O O Hf Hf O O Hf Hf O O O O O O Hf Hf O O Hf Hf O O O O O O Hf Hf O O Hf Hf O O O Tm Au Tm Au Tm Au Tm Au Tm Au Tm Au Tm Au Tm Au Tm Au Tm Au", "substrate_atoms": 60, "positions_from_the_learned_potential_A": [[1.21, 3.31, 7.13], [3.4, 0.47, 7.16], [3.82, 3.24, 7.3], [0.03, 4.9, 7.57], [4.98, 1.58, 7.6], [0.85, 6.81, 7.65], [3.27, 5.32, 8.46], [2.53, 3.36, 8.88], [2.54, 7.16, 8.9], [1.27, 1.67, 9.23], [0.75, 4.51, 9.33], [3.82, 1.63, 9.34], [1.26, 6.79, 10.7], [3.22, 3.94, 10.75], [3.78, 6.7, 10.84], [0.02, 1.24, 11.02], [5.02, 5.04, 11.16], [0.7, 3.07, 11.61], [3.21, 1.58, 12.06], [2.52, 6.87, 12.56], [2.52, 3.38, 12.69], [1.26, 5.2, 12.84], [0.69, 0.69, 12.91], [3.78, 5.09, 12.95], [1.26, 3.04, 14.35], [3.21, 0.19, 14.39], [3.78, 2.92, 14.46], [0.0, 4.74, 14.61], [0.0, 1.25, 14.73], [0.69, 6.54, 15.24], [3.21, 5.05, 15.67], [2.52, 3.11, 16.18], [2.52, 6.85, 16.31], [1.26, 1.43, 16.45], [0.69, 4.16, 16.53], [3.78, 1.32, 16.56], [1.26, 6.51, 17.97], [3.21, 3.67, 18.0], [3.78, 6.39, 18.08], [0.0, 0.98, 18.22], [0.0, 4.72, 18.35], [0.7, 2.78, 18.88], [3.25, 1.28, 19.35], [2.52, 6.57, 19.76], [2.52, 3.09, 19.9], [1.24, 4.92, 20.1], [0.74, 0.41, 20.18], [3.76, 4.8, 20.21], [1.26, 2.79, 21.61], [3.28, 7.09, 21.61], [3.76, 2.68, 21.71], [5.02, 4.45, 21.86], [5.02, 0.99, 21.95], [0.71, 6.23, 22.57], [3.3, 4.78, 23.16], [2.47, 2.84, 23.43], [2.51, 6.65, 23.47], [1.25, 1.14, 23.61], [0.65, 3.78, 23.81], [3.75, 1.1, 23.77], [0.03, 1.07, 36.07], [2.54, 2.88, 35.81], [2.55, 1.06, 33.49], [0.03, 2.87, 33.64], [0.03, 1.06, 30.98], [2.55, 2.87, 30.98], [2.56, 1.07, 28.5], [0.06, 2.91, 28.23], [0.02, 1.13, 25.57], [2.67, 2.96, 26.3], [0.03, 4.69, 36.07], [2.54, 6.5, 35.81], [2.55, 4.68, 33.49], [0.03, 6.49, 33.64], [0.03, 4.68, 30.98], [2.55, 6.49, 30.98], [2.55, 4.72, 28.56], [0.02, 6.57, 28.22], [0.03, 4.7, 25.65], [2.5, 6.44, 26.24]], "relaxed_positions_A": [[1.21, 3.31, 7.13], [3.4, 0.47, 7.16], [3.82, 3.24, 7.3], [0.03, 4.9, 7.57], [4.98, 1.58, 7.6], [0.85, 6.81, 7.65], [3.27, 5.32, 8.46], [2.53, 3.36, 8.88], [2.54, 7.16, 8.9], [1.27, 1.67, 9.23], [0.75, 4.51, 9.33], [3.82, 1.63, 9.34], [1.26, 6.79, 10.7], [3.22, 3.94, 10.75], [3.78, 6.7, 10.84], [0.02, 1.24, 11.02], [5.02, 5.04, 11.16], [0.7, 3.07, 11.61], [3.21, 1.58, 12.06], [2.52, 6.87, 12.56], [2.52, 3.38, 12.69], [1.26, 5.2, 12.84], [0.69, 0.69, 12.91], [3.78, 5.09, 12.95], [1.26, 3.04, 14.35], [3.21, 0.19, 14.39], [3.78, 2.92, 14.46], [0.0, 4.74, 14.61], [0.0, 1.25, 14.73], [0.69, 6.54, 15.24], [3.21, 5.05, 15.67], [2.52, 3.11, 16.18], [2.52, 6.85, 16.31], [1.26, 1.43, 16.45], [0.69, 4.16, 16.53], [3.78, 1.32, 16.56], [1.26, 6.51, 17.97], [3.21, 3.67, 18.0], [3.78, 6.39, 18.08], [0.0, 0.98, 18.22], [0.0, 4.72, 18.35], [0.69, 2.78, 18.86], [3.21, 1.29, 19.28], [2.52, 6.57, 19.78], [2.52, 3.09, 19.93], [1.25, 4.91, 20.08], [0.7, 0.4, 20.16], [3.77, 4.79, 20.19], [1.26, 2.77, 21.6], [3.25, 7.12, 21.59], [3.77, 2.64, 21.68], [5.02, 4.44, 21.88], [5.02, 0.99, 21.97], [0.68, 6.24, 22.54], [3.23, 4.76, 23.01], [2.48, 2.83, 23.45], [2.5, 6.63, 23.46], [1.26, 1.14, 23.63], [0.65, 3.8, 23.8], [3.78, 1.06, 23.76], [0.08, 0.91, 35.78], [2.6, 2.72, 35.51], [2.6, 0.91, 33.19], [0.09, 2.72, 33.34], [0.09, 0.91, 30.69], [2.61, 2.72, 30.69], [2.6, 0.89, 28.33], [0.14, 2.71, 28.18], [0.03, 0.98, 25.54], [2.74, 2.84, 26.23], [0.08, 4.53, 35.78], [2.6, 6.34, 35.51], [2.6, 4.53, 33.19], [0.09, 6.34, 33.34], [0.09, 4.53, 30.69], [2.61, 6.34, 30.69], [2.62, 4.53, 28.42], [0.07, 6.41, 28.2], [0.14, 4.55, 25.72], [2.6, 6.25, 26.16]], "largest_force_eV_per_A": 0.052}, "run_times": ["structure search with the learned potential PET-MAD and D3 (80 atoms): 160 s on 16 vCPUs (Intel Xeon).", "r²SCAN+rVV10 potentials and edges of a bulk crystal in our DFT code (12 atoms): 10 s on 16 vCPUs (Intel Xeon).", "HSE06 band edges of a bulk crystal in our DFT code (12 atoms): 11 s on 16 vCPUs (AMD EPYC).", "r²SCAN+rVV10 relaxation of a slab in our DFT code, 5 runs (20 to 80 atoms): 23 to 539 s each on 16 vCPUs (AMD EPYC, Intel Xeon).", "r²SCAN+rVV10 single point of a slab in our DFT code, 5 runs (20 to 80 atoms): 36 to 411 s each on 16 vCPUs (Intel Xeon)."]}